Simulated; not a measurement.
{"formula": "YSb3O9", "space_group": "P2_1/m", "property": "a calculation that gave no result", "of": {"calculation": "a search for hops in a learned potential", "settings": {"ion": "Y", "by": "interstitial"}}, "method": {"name": "a search for hops in a learned potential, for the crystal as relaxed in r²SCAN", "program": "UPET 0.3.1, and the DFT code"}, "notes": ["The remaining notes are on the crystal's structure and ground state.", "The gap in r²SCAN is typically 20 to 30% too narrow, by our tests."], "caution": "The crystal's structure or ground state is in some doubt; see the notes after the results.", "structure": {"cell": {"a": 5.32, "b": 7.409, "c": 8.081, "beta": 93.74}, "sites": [["Y", "2e", 0.0338, 0.25, 0.4347], ["Sb", "2a", 0, 0, 0], ["Sb", "4f", 0.4701, 0.0052, 0.6981], ["O", "2e", 0.1157, 0.25, 0.9844], ["O", "2e", 0.3375, 0.25, 0.6557], ["O", "2e", 0.4099, 0.25, 0.3097], ["O", "4f", 0.1444, 0.5615, 0.7797], ["O", "4f", 0.2632, 0.5408, 0.4719], ["O", "4f", 0.3227, 0.5661, 0.1135]], "relaxed_in": "r²SCAN", "starting_structure": "a guess, made by putting other elements into another crystal's structure, and relaxing or resizing it with learned potentials"}, "ground_state": {"method": "r²SCAN", "program": "dft", "energy_above_hull_meV_per_atom": 0, "magnetic_order": "none"}, "notes_on_the_results": {"notes": ["No barrier is given for interstitial Y, since the search in the learned potential failed to reach the saddle of a hop that may decide the barrier, and a second search, in PET-OMat, gave no sound path either. So DFT had no sound path to calculate. The search ran in the learned potential PET-MAD, in a supercell of 52 atoms that repeats every 9.1 Å, with the crystal's lattice held. The interstitial and its saddles were then relaxed again in a cell of 312 atoms (16.2 Å), whose energies are given. The potential has no notion of charge. The interstitial can rest in several forms. The lowest turned up only along one of the paths, and is at (0.52, 0.25, 0.04), with 8 O at 2.19 to 2.48 Å and 8 Sb at 3.03 to 3.44 Å (1 atom of O has moved 1.2 Å). Form A, which is 0.89 eV higher, is at (0.18, 0.71, 0.27), with 6 O at 2.12 to 2.42 Å, 2 more O at 2.55 to 2.69 Å and 3 Sb at 2.98 to 3.29 Å (1 atom of Sb has moved 2.2 Å). Form B, which is 1.91 eV lower, is at (0.52, 0.25, 0.04), with 8 O at 2.19 to 2.45 Å and 8 Sb at 3.02 to 3.41 Å. Those heights are against the first, which is the lowest in the cell of 52 atoms, but not in a larger one. Energies are counted from the interstitial's lowest form. The interstitial's lowest hops are one from form B to form A, of 4.37 Å, with its saddle at 5.20 eV in the smaller cell; one from form B to form A, of 3.07 Å, at 5.64 eV in the smaller cell; one from form B to form A, of 5.19 Å, at 5.90 eV; one from form B to form A, of 4.34 Å, at 5.90 eV; one from form A to form A, of 5.32 Å along a, at 5.91 eV (4.07 in the smaller cell). A saddle that is given only for the smaller cell couldn't be followed into the larger. Of 22 candidate hops, 10 were followed to a saddle. The search dropped 3 of the 22 beforehand, for lying over about 5 eV halfway or for sliding to another resting place. As the potential relaxes them, without DFT, the hops that it followed to a saddle cross the crystal along a at 5.64 eV, which is at best an upper limit. That figure doesn't count as a value. As the potential relaxes it, a form of the interstitial has equivalent places 0.6 Å apart, which the search counts as one. No saddle was sought for the step between them, so if the path needs that step, the barrier may be higher. Halfway along, and roughly relaxed by the potential in the smaller cell, one hop whose saddle wasn't reached lies at 1.66 eV. The search broke down there, so that is no result. The search was then repeated with PET-OMat as the potential. As the potential relaxes them, without DFT, the hops that it followed to a saddle cross the crystal along b at 6.61 eV, which is at best an upper limit. That figure doesn't count as a value. As the potential relaxes it, a form of the interstitial has equivalent places 0.6 Å apart, which the search counts as one. No saddle was sought for the step between them, so if the path needs that step, the barrier may be higher. Halfway along, and roughly relaxed by the potential in the smaller cell, one hop whose saddle wasn't reached lies at 2.27 eV. The search broke down there, so that is no result. Every barrier, place, length and energy here, but the perfect crystal's, comes from structures that the learned potential relaxed and DFT didn't. Fixed settings of the search for hops, unless a run says otherwise: BFGS relaxes the defect's forms to 0.015 eV/Å or for 150 steps, whichever comes first. Each hop is first relaxed halfway along, in up to 5 of the roomiest ways past the atoms in between. Only hops that may bear on a barrier, and a few more, get a band, by one of those ways. Another way gets one only if its middle lies below that band's top, so a lower way can be missed. A band starts with 5 to 9 images between its ends, and has springs of 1 eV/Å² and the improved tangent. FIRE moves it to 0.3 eV/Å or for 25 steps, and then, with its top image climbing and looser limits for the others, to 0.04 eV/Å or for 80 steps. A band that passes a resting place is split there. A top image that hasn't settled is then moved on its own, by BFGS. A hop is given up if its ends relax to other places, if over 0.12 eV/Å is left on its top image, or if an atom jumps over 2.2 Å between images. In a larger cell BFGS relaxes each form and saddle to 0.01 eV/Å or for 110 steps, with a saddle kept from moving along its unstable mode, or along its band if none is found. It counts as lost there if its fastest atom's distance to one of its 4 nearest neighbours changes by over 0.3 Å. Any band still running 120 minutes into the search is stopped, and so is any relaxation at 180 minutes. Fixed settings of the denser bands in PET-MAD: up to 12 hops that still have no saddle, and may decide the easiest path or the barrier that was asked for, get such bands from two starts, and keep the lower. Those have 7 to 35 images between their ends, whatever number the run has set, and springs of 5 eV/Å². FIRE moves them whole for up to 250 steps, and only then do their top images climb, by BFGS. They are given up 220 minutes into the search, and in this potential the search's other two limits on time are 180 minutes longer than usual. Within one search, any second potential only recalculates the energies, with no atom moved, and its figures aren't given here.", "The remaining notes are on the crystal's structure and ground state.", "Learned potentials relaxed some other structures of this formula and put them higher, and DFT didn't calculate them, so one may still be lower."]}, "run_times": {"this_calculation": ["The learned potential PET-MAD, relaxations and nudged elastic bands for an interstitial's hops, then single points of the smaller cell in PET-OMat (53 atoms, at least 10 paths, minima and saddles relaxed again with 313 atoms): 4.4 h on 16 vCPUs (AMD EPYC).", "The learned potential PET-OMat, relaxations and nudged elastic bands for an interstitial's hops, then single points of the smaller cell in PET-MAD (53 atoms, at least 6 paths, minima and saddles relaxed again with 313 atoms): 4.0 h on 16 vCPUs (AMD EPYC).", "Together these used 134 vCPU-hours."]}}